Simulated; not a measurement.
{"series": "Diffusion of N in place of O, with one O vacancy, at charge +1, along grain boundaries of HfO2 (monoclinic)", "what_changes": "the boundary", "about": "These values are gathered from the members' own records, and the series may have further members that aren't given here. A pair of members is compared in the methods that have both. The methods disagree on it if two put it in opposite orders, each by more than any stated margin, and it's otherwise too close to tell if one is within that margin. Signs are counted likewise. A percentage is null where the mean size is within the margin. Agreement between methods doesn't show that they're right.", "quantities": [{"quantity": "migration barrier in the easiest direction, in eV", "methods_and_checks": ["r²SCAN forms and saddles in the DFT code, from a learned potential's search, with the other methods as single points on those structures, scaled to their own lattices. They're at 0 K, with one defect in a small periodic cell. Each migration barrier counts from the lowest state in its own cell, so a boundary that binds the mover can have a higher one than the crystal and still carry more. A migration barrier leaves out the cost of forming the defect. A charged cell has no correction for its images. No antisites were sought. DD-PBE0 is a dielectric-dependent hybrid, whose share of exact exchange, 0.22, is one over r²SCAN's electronic permittivity of the host. This sort missed its lab check, of migration barriers in oxides. The mean error of r²SCAN was 2.69 eV for 6 measured activation energies, none in HfO₂ (75% of their size, with all of ours too low). Differences between movers in one oxide were off by 2.33 eV, or 166% of their measured size. A measured one can include the cost of forming the defect, which a migration barrier doesn't."], "members": [{"member": "(100) twin boundary", "r²SCAN": 2.03, "HSE06": 2.06, "DD-PBE0": 2.04, "PBEsol": 1.99}, {"member": "(110) twin boundary", "r²SCAN": 1.86, "HSE06": 1.92, "DD-PBE0": 1.9, "PBEsol": 1.82}, {"member": "(101) twin boundary", "r²SCAN": 2.0, "HSE06": 2.02, "DD-PBE0": 2.0, "PBEsol": 2.0}, {"member": "(011) twin boundary", "note": "For N in place of O, with one O vacancy, at the boundary: the two grains differ in potential, which draws its charge to one side, and which a real boundary's space charge would partly screen.", "r²SCAN": 2.89, "HSE06": 2.9, "DD-PBE0": 2.88, "PBEsol": 2.78}, {"member": "(-111) twin boundary", "r²SCAN": 2.41, "HSE06": 2.46, "DD-PBE0": 2.44, "PBEsol": 2.26}], "agreement": {"margin": 0.05, "all methods": {"on_each_member's_sign": {"agree": 5, "disagree": 0}, "on_each_pair's_order": {"agree": 9, "disagree": 0, "too_close_to_tell": 1}}, "HSE06 against r²SCAN": {"on_each_member's_sign": {"agree": 5, "disagree": 0}, "on_each_pair's_order": {"agree": 9, "disagree": 0, "too_close_to_tell": 1}, "mean_difference": 0.034, "mean_absolute_difference_as_percent_of_the_mean_size": 1.5, "mean_absolute_difference_in_changes_between_members_as_percent_of_their_mean_size": 5.3}, "DD-PBE0 against r²SCAN": {"on_each_member's_sign": {"agree": 5, "disagree": 0}, "on_each_pair's_order": {"agree": 9, "disagree": 0, "too_close_to_tell": 1}, "mean_difference": 0.014, "mean_absolute_difference_as_percent_of_the_mean_size": 0.8, "mean_absolute_difference_in_changes_between_members_as_percent_of_their_mean_size": 5.3}, "PBEsol against r²SCAN": {"on_each_member's_sign": {"agree": 5, "disagree": 0}, "on_each_pair's_order": {"agree": 9, "disagree": 0, "too_close_to_tell": 1}, "mean_difference": -0.068, "mean_absolute_difference_as_percent_of_the_mean_size": 3.0, "mean_absolute_difference_in_changes_between_members_as_percent_of_their_mean_size": 15.0}}}, {"quantity": "migration barrier in the easiest direction less the perfect crystal's, in eV", "methods_and_checks": ["r²SCAN forms and saddles in the DFT code, from a learned potential's search, with the other methods as single points on those structures, scaled to their own lattices. They're at 0 K, with one defect in a small periodic cell. Each migration barrier counts from the lowest state in its own cell, so a boundary that binds the mover can have a higher one than the crystal and still carry more. A migration barrier leaves out the cost of forming the defect. A charged cell has no correction for its images. No antisites were sought. DD-PBE0 is a dielectric-dependent hybrid, whose share of exact exchange, 0.22, is one over r²SCAN's electronic permittivity of the host. This sort missed its lab check, of migration barriers in oxides. The mean error of r²SCAN was 2.69 eV for 6 measured activation energies, none in HfO₂ (75% of their size, with all of ours too low). Differences between movers in one oxide were off by 2.33 eV, or 166% of their measured size. A measured one can include the cost of forming the defect, which a migration barrier doesn't."], "members": [{"member": "(100) twin boundary", "r²SCAN": -0.09, "HSE06": -0.05, "DD-PBE0": -0.05, "PBEsol": -0.07}, {"member": "(110) twin boundary", "r²SCAN": -0.26, "HSE06": -0.2, "DD-PBE0": -0.19, "PBEsol": -0.25}, {"member": "(101) twin boundary", "r²SCAN": -0.11, "HSE06": -0.09, "DD-PBE0": -0.09, "PBEsol": -0.06}, {"member": "(011) twin boundary", "note": "For N in place of O, with one O vacancy, at the boundary: the two grains differ in potential, which draws its charge to one side, and which a real boundary's space charge would partly screen.", "r²SCAN": 0.77, "HSE06": 0.79, "DD-PBE0": 0.79, "PBEsol": 0.71}, {"member": "(-111) twin boundary", "r²SCAN": 0.29, "HSE06": 0.35, "DD-PBE0": 0.35, "PBEsol": 0.2}], "agreement": {"margin": 0.05, "all methods": {"on_each_member's_sign": {"agree": 4, "disagree": 0, "too_close_to_tell": 1}, "on_each_pair's_order": {"agree": 9, "disagree": 0, "too_close_to_tell": 1}}, "HSE06 against r²SCAN": {"on_each_member's_sign": {"agree": 4, "disagree": 0, "too_close_to_tell": 1}, "on_each_pair's_order": {"agree": 9, "disagree": 0, "too_close_to_tell": 1}, "mean_difference": 0.04, "mean_absolute_difference_as_percent_of_the_mean_size": 13.2, "mean_absolute_difference_in_changes_between_members_as_percent_of_their_mean_size": 4.9}, "DD-PBE0 against r²SCAN": {"on_each_member's_sign": {"agree": 4, "disagree": 0, "too_close_to_tell": 1}, "on_each_pair's_order": {"agree": 9, "disagree": 0, "too_close_to_tell": 1}, "mean_difference": 0.042, "mean_absolute_difference_as_percent_of_the_mean_size": 13.8, "mean_absolute_difference_in_changes_between_members_as_percent_of_their_mean_size": 5.7}, "PBEsol against r²SCAN": {"on_each_member's_sign": {"agree": 5, "disagree": 0}, "on_each_pair's_order": {"agree": 9, "disagree": 0, "too_close_to_tell": 1}, "mean_difference": -0.014, "mean_absolute_difference_as_percent_of_the_mean_size": 15.1, "mean_absolute_difference_in_changes_between_members_as_percent_of_their_mean_size": 14.6}}}]}